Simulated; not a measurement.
{"material": "I4₁/amd ScPO₄(110) on Fm-3m CaSe(100)", "family": "junctions of semiconductors and insulators", "design": {"substrate": "CaSe", "film": "ScPO4", "fit": 1}, "method": "One abrupt interface between two stoichiometric slabs in vacuum, at 0 K, with the film strained to the substrate. Indices are on the axes of each space group's standard setting. Each crystal was relaxed beforehand in r²SCAN+rVV10 in VASP. The learned potential PET-MAD ranked its faces and endings, and with D3 chose the arrangement, and but for magnetic metals and some other magnets set the film's thinning and inner displacements and each slab's far face, which DFT holds as they are. r²SCAN+rVV10 in our DFT code (PAW, 480 eV, dipole correction) relaxed up to 6 Å on each side of the interface, and the same atoms of each slab alone, for up to three pairs of endings. The values are those of the pair with the highest work of separation less the cost of its two cuts, which is the potential's less what the bare slabs gain in DFT. Band edges are those of the unstrained bulk crystals in HSE06, plus any spin–orbit shift from r²SCAN in VASP, lined up by the atoms' potentials in each slab's middle, and followed to the interface along any field there.", "check_against_measurements": {"summary": "The valence offsets were compared with published measurements on 103 pairs, whatever face was measured, and the conduction offsets on 40, many of them derived from measured gaps. They were 0.91 and 0.93 eV off (root mean square). Half of the valence offsets were within 0.38 eV, but 19 missed by over 1 eV, and the worst by 3.9 eV. Sorted afterwards, those with a face that is said to be made neutral by a partly filled plane, or with a warning of a field, did no better than predicting no change, and those with a gap of over 6 eV were about 1.2 eV off. The work and the dipole are unchecked. About a fifth of the library was added after this comparison: most of its magnets, ordered alloys and semimetals, every crystal of over 24 atoms, and those with Pr, Nd or a noble gas.", "properties": {"valence offset": {"bar": "missed, with a mean error in a change of 0.92 eV, against a bar of 0.35 and 1.76 for predicting no change", "least_change_taken_as_resolved": "0.95 eV"}, "conduction offset": {"bar": "missed, with a mean error in a change of 0.70 eV, against a bar of 0.35 and 1.42 for predicting no change", "least_change_taken_as_resolved": "0.95 eV"}}}, "known_limit": "Our DFT code often warns that a k-mesh, which is shifted off Γ, lacks the crystal's symmetry. For 107 bulk crystals with that warning, the HSE06 gaps were within 0.1 eV of VASP's. Its effect on the slabs is untested.", "warnings": ["Nothing tests how far the two crystals would react in time, or whether this interface could be grown. Other faces, endings or oxygen contents can give very different values."], "substrate": {"formula": "CaSe", "space_group": "Fm-3m", "lattice_lengths_A": [5.92, 5.92, 5.92], "face": "(100)", "cells_in_the_ending": 1, "outer_planes_before_relaxing": "CaSe, CaSe at 3.0 Å", "on_the_relaxed_bare_face": "each element's outermost atom lies at a depth of 0.0 Å for Se and 0.1 Å for Ca", "hse06_gap_eV": 2.85, "r2scan_rvv10_gap_without_spin_orbit_coupling_eV": 2.46, "spin_orbit_coupling_included": true, "bare_ionisation_energy_eV": 5.03, "bare_electron_affinity_eV": 2.19}, "film": {"formula": "ScPO4", "space_group": "I4_1/amd", "lattice_lengths_A": [6.562, 6.562, 5.797], "face": "(110)", "cells_in_the_ending": 1, "outer_planes_before_relaxing": "O₂, ScP at 0.8 Å, O₂ at 1.7 Å, O₂ at 2.3 Å", "on_the_relaxed_bare_face": "each element's outermost atom lies at a depth of 0.0 Å for O, 0.8 Å for P and 1.0 Å for Sc", "note": "The lattice lengths are the unstrained crystal's, and the bare levels the strained film's.", "hse06_gap_eV": 6.71, "r2scan_rvv10_gap_without_spin_orbit_coupling_eV": 5.22, "spin_orbit_coupling_included": false, "bare_ionisation_energy_eV": 9.2, "bare_electron_affinity_eV": 2.5}, "fit": "4 cells of ScPO₄(110) on 6 of CaSe(100), with [001] along [001], in 105.2 Å² and 276 atoms; the film is strained by +2.1% and −4.3% in the plane and +1.7% along its normal", "values": {"valence_offset_eV": -3.65, "conduction_offset_eV": 0.21, "work_of_separation_J_per_m2": 0.55, "shortest_distance_across_A": 2.29, "interface_dipole_eV": 0.52, "alignment": "straddling (type I), with the lower conduction edge in CaSe and the higher valence edge in CaSe"}, "standard_errors": {}, "definitions": {"valence_offset_eV": "The film's valence edge less the substrate's.", "conduction_offset_eV": "The film's conduction edge less the substrate's.", "work_of_separation_J_per_m2": "The energy to part the interface into two relaxed slabs, with the film still strained.", "shortest_distance_across_A": "The shortest distance between an atom of the substrate and one of the film.", "interface_dipole_eV": "How far joining raises the film's levels against the substrate's, from where a common vacuum level puts them."}, "search": ["the learned potential PET-MAD, with D3's dispersion, relaxed 32 placings, and has a work of separation of 0.63 J/m² for this one", "CaSe ends, before relaxing and in one cell of its face, in CaSe, CaSe at 3.0 Å", "ScPO₄ ends, before relaxing and in one cell of its face, in O₂, ScP at 0.8 Å, O₂ at 1.7 Å, O₂ at 2.3 Å"], "other_endings": [], "bonding": "shortest distance across 2.29 Å (O–Ca, the film's atom first); contacts within 1.17 times their covalent radii and 0.7 Å of both atoms' shortest: O–Ca 5.7 per nm² at 2.29–2.46 Å, Sc–Se 1.9 per nm² at 3.28–3.29 Å", "structure": {"cell_A": [[4.186, 4.186, 0.0], [-12.559, 12.559, 0.0], [0.0, 0.0, 51.84]], "symbols": "Ca Se Ca Se Ca Se Ca Se Ca Se Ca Se Ca Se Ca Se Ca Se Ca Se Ca Se Ca Se Ca Se Ca Se Ca Se Ca Se Ca Se Ca Se Ca Se Ca Se Ca Se Ca Se Ca Se Ca Se Ca Se Ca Se Ca Se Ca Se Ca Se Ca Se Ca Se Ca Se Ca Se Ca Se Ca Se Ca Se Ca Se Ca Se Ca Se Ca Se Ca Se Ca Se O O Sc P O O O O Sc P O O O O Sc P O O O O Sc P O O O O Sc P O O O O Sc P O O O O Sc P O O O O Sc P O O O O Sc P O O O O Sc P O O O O Sc P O O O O Sc P O O O O Sc P O O O O Sc P O O O O Sc P O O O O Sc P O O O O Sc P O O O O Sc P O O O O Sc P O O O O Sc P O O O O Sc P O O O O Sc P O O O O Sc P O O O O Sc P O O O O Sc P O O O O Sc P O O O O Sc P O O O O Sc P O O O O Sc P O O O O Sc P O O O O Sc P O O O O Sc P O O", "substrate_atoms": 84, "positions_from_the_learned_potential_A": [[-4.19, 12.56, 6.78], [-6.28, 10.46, 6.66], [-6.28, 10.47, 9.63], [-4.19, 12.56, 9.67], [-8.37, 8.37, 12.61], [-6.28, 10.47, 12.61], [-6.28, 10.47, 15.57], [-8.37, 8.37, 15.57], [-8.37, 8.37, 18.53], [-6.28, 10.47, 18.53], [-6.18, 10.54, 21.6], [-8.29, 8.45, 21.5], [-8.28, 8.61, 24.47], [-6.17, 10.77, 24.58], [-8.37, 12.56, 6.78], [-6.28, 14.65, 6.66], [-10.47, 10.47, 9.63], [-8.37, 12.56, 9.67], [-8.37, 12.56, 12.61], [-6.28, 14.65, 12.61], [-6.28, 14.65, 15.57], [-8.37, 12.56, 15.57], [-8.37, 12.56, 18.53], [-6.28, 14.65, 18.53], [-10.37, 10.55, 21.49], [-8.27, 12.63, 21.43], [-8.27, 12.83, 24.41], [-10.33, 10.77, 24.38], [0.0, 8.37, 6.78], [-2.09, 6.28, 6.66], [-2.09, 6.28, 9.63], [-0.0, 8.37, 9.67], [-4.19, 4.19, 12.61], [-2.09, 6.28, 12.61], [-2.09, 6.28, 15.57], [-4.19, 4.19, 15.57], [-4.19, 4.19, 18.53], [-2.09, 6.28, 18.53], [-2.19, 6.21, 21.6], [-0.09, 8.29, 21.5], [-0.09, 8.13, 24.48], [-2.2, 5.98, 24.58], [-4.19, 8.37, 6.78], [-2.09, 10.46, 6.66], [-6.28, 6.28, 9.63], [-4.19, 8.37, 9.67], [-4.19, 8.37, 12.61], [-2.09, 10.47, 12.61], [-6.28, 6.28, 15.57], [-4.19, 8.37, 15.57], [-4.19, 8.37, 18.53], [-2.09, 10.47, 18.53], [-2.09, 10.46, 21.66], [-4.19, 8.37, 21.58], [-4.19, 8.37, 24.89], [-2.09, 10.46, 24.64], [-8.37, 16.74, 6.78], [-10.47, 14.65, 6.66], [-10.47, 14.65, 9.63], [4.18, 4.19, 9.67], [0.0, 0.0, 12.61], [2.09, 2.09, 12.61], [2.09, 2.09, 15.57], [0.0, 0.0, 15.57], [0.0, 0.0, 18.53], [2.09, 2.09, 18.53], [-10.46, 14.65, 21.43], [0.0, 0.0, 21.35], [0.0, 0.0, 24.17], [-10.46, 14.65, 24.22], [0.0, 4.19, 6.78], [2.09, 6.28, 6.66], [-2.09, 2.09, 9.63], [-0.0, 4.19, 9.67], [0.0, 4.19, 12.61], [2.09, 6.28, 12.61], [2.09, 6.28, 15.57], [0.0, 4.19, 15.57], [0.0, 4.19, 18.53], [2.09, 6.28, 18.53], [2.0, 6.2, 21.48], [-0.1, 4.12, 21.43], [-0.1, 3.91, 24.4], [1.96, 5.98, 24.38], [-8.61, 11.19, 45.18], [-5.0, 6.59, 45.17], [-5.24, 13.6, 44.18], [-2.1, 10.46, 44.39], [-7.33, 10.21, 43.49], [-6.28, 7.58, 43.5], [-4.64, 12.28, 42.73], [-4.78, 9.69, 42.73], [-6.81, 8.89, 41.94], [-4.71, 10.98, 41.9], [-3.43, 11.11, 41.07], [-5.99, 10.86, 41.07], [-5.47, 8.25, 40.4], [-8.14, 9.53, 40.4], [-2.1, 10.46, 39.56], [-5.24, 13.6, 39.56], [-4.29, 7.08, 38.72], [-9.32, 10.7, 38.72], [-6.7, 10.17, 38.03], [-6.91, 7.61, 38.03], [-4.72, 10.98, 37.2], [-6.81, 8.89, 37.2], [-5.52, 8.99, 36.36], [-8.09, 8.79, 36.36], [-8.62, 11.41, 35.67], [-5.0, 6.37, 35.67], [-5.24, 13.6, 34.84], [-2.1, 10.46, 34.84], [-7.43, 10.22, 34.0], [-6.18, 7.56, 34.0], [-4.61, 12.27, 33.31], [-4.81, 9.7, 33.31], [-6.81, 8.89, 32.48], [-4.71, 10.98, 32.48], [-3.44, 11.1, 31.62], [-5.99, 10.85, 31.62], [-5.47, 8.25, 30.94], [-8.1, 9.47, 30.93], [-2.1, 10.46, 30.14], [-5.23, 13.54, 30.16], [-4.27, 7.08, 29.28], [-9.35, 10.68, 29.38], [-6.78, 10.19, 28.42], [-6.91, 7.58, 28.6], [-4.75, 10.95, 27.8], [-6.76, 8.81, 27.66], [-5.4, 8.93, 26.97], [-8.0, 8.55, 26.78], [-2.33, 4.91, 45.18], [-11.28, 12.87, 45.17], [1.04, 7.32, 44.18], [4.18, 4.18, 44.39], [-1.05, 3.93, 43.49], [-0.01, 1.3, 43.5], [1.64, 6.0, 42.73], [1.49, 3.41, 42.73], [-0.53, 2.61, 41.94], [1.57, 4.7, 41.9], [2.85, 4.83, 41.07], [0.29, 4.58, 41.07], [0.81, 1.97, 40.4], [-1.86, 3.25, 40.4], [-8.38, 16.74, 39.56], [1.04, 7.32, 39.56], [-10.57, 13.36, 38.72], [-3.04, 4.42, 38.72], [-0.42, 3.89, 38.03], [-0.63, 1.33, 38.03], [1.56, 4.71, 37.2], [-0.53, 2.61, 37.2], [0.76, 2.71, 36.36], [-1.81, 2.51, 36.36], [-2.34, 5.13, 35.67], [-11.28, 12.65, 35.67], [1.04, 7.32, 34.84], [4.18, 4.18, 34.84], [-1.15, 3.95, 34.0], [0.1, 1.28, 34.0], [1.67, 5.99, 33.31], [1.46, 3.42, 33.31], [-0.53, 2.61, 32.48], [1.57, 4.7, 32.48], [2.83, 4.82, 31.58], [0.27, 4.6, 31.65], [0.8, 1.98, 30.81], [-1.91, 3.31, 31.02], [-8.38, 16.74, 30.01], [-3.15, 3.2, 30.16], [-10.6, 13.36, 29.11], [-3.04, 4.46, 29.28], [-0.38, 3.91, 28.81], [-0.56, 1.36, 28.28], [1.53, 4.91, 27.82], [-0.67, 2.84, 27.72], [0.4, 3.33, 26.7], [-2.09, 2.8, 27.21], [2.9, 3.86, 45.18], [-6.05, 11.83, 45.17], [-10.47, 14.65, 44.18], [-7.33, 11.51, 44.39], [-8.38, 15.44, 43.49], [-7.33, 12.81, 43.5], [-9.88, 13.32, 42.73], [-10.02, 10.74, 42.73], [-7.85, 14.13, 41.94], [-9.95, 12.03, 41.9], [-8.67, 12.15, 41.07], [-11.23, 11.91, 41.07], [-6.52, 13.49, 40.4], [-9.19, 14.77, 40.4], [-7.33, 11.51, 39.56], [2.09, 2.09, 39.56], [-5.34, 12.32, 38.72], [2.19, 3.37, 38.72], [-7.75, 15.41, 38.03], [-7.95, 12.84, 38.03], [-9.95, 12.03, 37.2], [-7.85, 14.12, 37.2], [-6.57, 14.23, 36.36], [-9.14, 14.03, 36.36], [2.9, 4.09, 35.67], [-6.05, 11.61, 35.67], [-10.47, 14.65, 34.84], [-7.33, 11.51, 34.84], [-8.48, 15.46, 34.0], [-7.23, 12.79, 34.0], [-9.84, 13.31, 33.31], [-10.05, 10.75, 33.31], [-7.85, 14.12, 32.48], [-9.95, 12.03, 32.48], [-8.65, 12.14, 31.65], [-11.21, 11.92, 31.59], [-6.47, 13.43, 31.02], [-9.19, 14.76, 30.81], [-7.33, 11.45, 30.17], [-10.47, 14.65, 29.97], [-5.34, 12.28, 29.28], [2.22, 3.38, 29.11], [-7.82, 15.37, 28.28], [-8.01, 12.82, 28.81], [-9.91, 11.82, 27.82], [-7.72, 13.89, 27.72], [-6.29, 13.93, 27.21], [-8.78, 13.41, 26.7], [-3.38, 10.14, 45.18], [0.23, 5.55, 45.17], [-4.19, 8.37, 44.18], [-1.05, 5.23, 44.39], [-2.1, 9.16, 43.49], [-1.05, 6.53, 43.5], [-3.6, 7.04, 42.73], [-3.74, 4.46, 42.73], [-1.58, 7.85, 41.94], [-3.67, 5.75, 41.9], [-2.39, 5.87, 41.07], [-4.95, 5.63, 41.07], [-0.24, 7.21, 40.4], [-2.91, 8.49, 40.4], [-1.05, 5.23, 39.56], [-4.19, 8.37, 39.56], [0.94, 6.04, 38.72], [-4.09, 9.65, 38.72], [-1.47, 9.13, 38.03], [-1.67, 6.56, 38.03], [-3.67, 5.75, 37.2], [-1.57, 7.84, 37.2], [-0.29, 7.95, 36.36], [-2.86, 7.75, 36.36], [-3.38, 10.36, 35.67], [0.23, 5.33, 35.67], [-4.19, 8.37, 34.84], [-1.05, 5.23, 34.84], [-2.2, 9.18, 34.0], [-0.95, 6.51, 34.0], [-3.56, 7.03, 33.31], [-3.77, 4.47, 33.31], [-1.58, 7.84, 32.48], [-3.67, 5.75, 32.48], [-2.39, 5.89, 31.62], [-4.94, 5.64, 31.62], [-0.28, 7.26, 30.93], [-2.91, 8.49, 30.94], [-1.05, 5.29, 30.17], [-4.19, 8.37, 30.12], [0.97, 6.05, 29.38], [-4.11, 9.66, 29.28], [-1.47, 9.16, 28.6], [-1.59, 6.55, 28.42], [-3.63, 5.79, 27.8], [-1.62, 7.93, 27.66], [-0.38, 8.19, 26.78], [-2.98, 7.81, 26.97]], "relaxed_positions_A": [[-4.19, 12.56, 6.78], [-6.28, 10.46, 6.66], [-6.28, 10.47, 9.63], [-4.19, 12.56, 9.67], [-8.37, 8.37, 12.61], [-6.28, 10.47, 12.61], [-6.28, 10.47, 15.57], [-8.37, 8.37, 15.57], [-8.37, 8.37, 18.53], [-6.28, 10.47, 18.53], [-6.18, 10.55, 21.56], [-8.28, 8.46, 21.52], [-8.25, 8.65, 24.45], [-6.14, 10.84, 24.69], [-8.37, 12.56, 6.78], [-6.28, 14.65, 6.66], [-10.47, 10.47, 9.63], [-8.37, 12.56, 9.67], [-8.37, 12.56, 12.61], [-6.28, 14.65, 12.61], [-6.28, 14.65, 15.57], [-8.37, 12.56, 15.57], [-8.37, 12.56, 18.53], [-6.28, 14.65, 18.53], [-10.37, 10.56, 21.46], [-8.25, 12.63, 21.45], [-8.25, 12.87, 24.38], [-10.31, 10.82, 24.44], [0.0, 8.37, 6.78], [-2.09, 6.28, 6.66], [-2.09, 6.28, 9.63], [-0.0, 8.37, 9.67], [-4.19, 4.19, 12.61], [-2.09, 6.28, 12.61], [-2.09, 6.28, 15.57], [-4.19, 4.19, 15.57], [-4.19, 4.19, 18.53], [-2.09, 6.28, 18.53], [-2.2, 6.2, 21.55], [-0.09, 8.28, 21.52], [-0.13, 8.09, 24.45], [-2.24, 5.9, 24.69], [-4.19, 8.37, 6.78], [-2.09, 10.46, 6.66], [-6.28, 6.28, 9.63], [-4.19, 8.37, 9.67], [-4.19, 8.37, 12.61], [-2.09, 10.47, 12.61], [-6.28, 6.28, 15.57], [-4.19, 8.37, 15.57], [-4.19, 8.37, 18.53], [-2.09, 10.47, 18.53], [-2.09, 10.47, 21.64], [-4.19, 8.37, 21.65], [-4.19, 8.37, 24.86], [-2.09, 10.46, 24.71], [-8.37, 16.74, 6.78], [-10.47, 14.65, 6.66], [-10.47, 14.65, 9.63], [4.18, 4.19, 9.67], [0.0, 0.0, 12.61], [2.09, 2.09, 12.61], [2.09, 2.09, 15.57], [0.0, 0.0, 15.57], [0.0, 0.0, 18.53], [2.09, 2.09, 18.53], [-10.47, 14.65, 21.4], [0.0, -0.0, 21.37], [-0.0, 0.0, 24.17], [-10.47, 14.65, 24.21], [0.0, 4.19, 6.78], [2.09, 6.28, 6.66], [-2.09, 2.09, 9.63], [-0.0, 4.19, 9.67], [0.0, 4.19, 12.61], [2.09, 6.28, 12.61], [2.09, 6.28, 15.57], [0.0, 4.19, 15.57], [0.0, 4.19, 18.53], [2.09, 6.28, 18.53], [2.0, 6.18, 21.46], [-0.12, 4.12, 21.45], [-0.12, 3.87, 24.38], [1.94, 5.93, 24.44], [-8.61, 11.19, 45.09], [-5.0, 6.59, 45.09], [-5.24, 13.6, 44.09], [-2.1, 10.46, 44.3], [-7.33, 10.21, 43.41], [-6.28, 7.58, 43.41], [-4.64, 12.28, 42.65], [-4.78, 9.69, 42.65], [-6.81, 8.89, 41.86], [-4.71, 10.98, 41.81], [-3.43, 11.11, 40.99], [-5.99, 10.86, 40.98], [-5.47, 8.25, 40.32], [-8.14, 9.53, 40.32], [-2.1, 10.46, 39.47], [-5.24, 13.6, 39.47], [-4.29, 7.09, 38.64], [-9.32, 10.7, 38.63], [-6.7, 10.17, 37.95], [-6.91, 7.61, 37.95], [-4.71, 10.99, 37.11], [-6.81, 8.89, 37.11], [-5.52, 8.99, 36.28], [-8.09, 8.79, 36.28], [-8.62, 11.41, 35.59], [-5.0, 6.38, 35.59], [-5.23, 13.6, 34.75], [-2.1, 10.46, 34.75], [-7.43, 10.23, 33.92], [-6.18, 7.56, 33.91], [-4.61, 12.27, 33.23], [-4.81, 9.7, 33.23], [-6.81, 8.89, 32.39], [-4.71, 10.98, 32.39], [-3.43, 11.09, 31.56], [-6.0, 10.85, 31.56], [-5.47, 8.25, 30.87], [-8.11, 9.47, 30.86], [-2.1, 10.46, 30.04], [-5.23, 13.54, 30.08], [-4.27, 7.07, 29.21], [-9.35, 10.69, 29.31], [-6.78, 10.19, 28.37], [-6.93, 7.58, 28.54], [-4.76, 10.95, 27.67], [-6.76, 8.81, 27.61], [-5.4, 8.91, 26.93], [-8.0, 8.57, 26.73], [-2.33, 4.91, 45.09], [-11.28, 12.87, 45.09], [1.04, 7.32, 44.09], [4.18, 4.18, 44.3], [-1.05, 3.93, 43.41], [-0.0, 1.3, 43.41], [1.64, 6.0, 42.65], [1.5, 3.41, 42.65], [-0.53, 2.61, 41.86], [1.57, 4.71, 41.81], [2.85, 4.83, 40.99], [0.29, 4.58, 40.98], [0.81, 1.97, 40.32], [-1.86, 3.25, 40.32], [-8.37, 16.74, 39.47], [1.04, 7.32, 39.47], [-10.57, 13.36, 38.64], [-3.04, 4.42, 38.63], [-0.42, 3.89, 37.95], [-0.63, 1.33, 37.95], [1.57, 4.71, 37.11], [-0.53, 2.61, 37.11], [0.76, 2.71, 36.28], [-1.81, 2.51, 36.28], [-2.34, 5.13, 35.59], [-11.28, 12.65, 35.59], [1.04, 7.32, 34.75], [4.18, 4.18, 34.75], [-1.15, 3.95, 33.92], [0.1, 1.28, 33.91], [1.67, 5.99, 33.23], [1.47, 3.42, 33.23], [-0.53, 2.61, 32.39], [1.57, 4.71, 32.39], [2.84, 4.82, 31.52], [0.27, 4.6, 31.58], [0.8, 1.99, 30.75], [-1.9, 3.3, 30.96], [-8.38, 16.74, 29.91], [-3.15, 3.2, 30.08], [-10.61, 13.35, 29.05], [-3.03, 4.47, 29.22], [-0.36, 3.91, 28.76], [-0.55, 1.36, 28.22], [1.54, 4.93, 27.71], [-0.66, 2.85, 27.67], [0.41, 3.31, 26.65], [-2.08, 2.82, 27.17], [2.9, 3.86, 45.09], [-6.05, 11.83, 45.09], [-10.47, 14.65, 44.09], [-7.33, 11.51, 44.3], [-8.38, 15.44, 43.41], [-7.33, 12.81, 43.41], [-9.88, 13.32, 42.65], [-10.02, 10.74, 42.65], [-7.85, 14.13, 41.86], [-9.95, 12.03, 41.81], [-8.67, 12.15, 40.99], [-11.23, 11.91, 40.98], [-6.52, 13.49, 40.32], [-9.19, 14.77, 40.32], [-7.33, 11.51, 39.47], [2.09, 2.09, 39.47], [-5.34, 12.32, 38.64], [2.19, 3.37, 38.63], [-7.75, 15.41, 37.95], [-7.95, 12.84, 37.95], [-9.95, 12.03, 37.11], [-7.85, 14.12, 37.11], [-6.57, 14.23, 36.28], [-9.14, 14.03, 36.28], [2.9, 4.09, 35.59], [-6.05, 11.61, 35.59], [-10.47, 14.65, 34.75], [-7.33, 11.51, 34.75], [-8.48, 15.46, 33.92], [-7.22, 12.79, 33.91], [-9.84, 13.31, 33.23], [-10.05, 10.75, 33.23], [-7.85, 14.12, 32.39], [-9.95, 12.03, 32.39], [-8.65, 12.13, 31.58], [-11.22, 11.92, 31.52], [-6.48, 13.43, 30.96], [-9.18, 14.75, 30.75], [-7.33, 11.44, 30.07], [-10.47, 14.65, 29.9], [-5.35, 12.27, 29.22], [2.23, 3.38, 29.05], [-7.83, 15.38, 28.22], [-8.02, 12.83, 28.76], [-9.92, 11.8, 27.71], [-7.72, 13.89, 27.68], [-6.3, 13.92, 27.17], [-8.79, 13.42, 26.65], [-3.38, 10.14, 45.09], [0.23, 5.55, 45.09], [-4.19, 8.37, 44.09], [-1.05, 5.23, 44.3], [-2.1, 9.16, 43.41], [-1.05, 6.53, 43.41], [-3.6, 7.04, 42.65], [-3.74, 4.46, 42.65], [-1.57, 7.85, 41.86], [-3.67, 5.75, 41.81], [-2.39, 5.88, 40.99], [-4.95, 5.63, 40.98], [-0.24, 7.21, 40.32], [-2.91, 8.49, 40.32], [-1.05, 5.23, 39.47], [-4.19, 8.37, 39.47], [0.94, 6.04, 38.64], [-4.09, 9.65, 38.63], [-1.47, 9.13, 37.95], [-1.67, 6.56, 37.95], [-3.67, 5.75, 37.11], [-1.57, 7.84, 37.11], [-0.29, 7.95, 36.28], [-2.86, 7.75, 36.28], [-3.38, 10.37, 35.59], [0.23, 5.33, 35.59], [-4.19, 8.37, 34.75], [-1.05, 5.23, 34.75], [-2.2, 9.18, 33.92], [-0.95, 6.51, 33.91], [-3.56, 7.03, 33.23], [-3.77, 4.47, 33.23], [-1.57, 7.85, 32.39], [-3.67, 5.75, 32.39], [-2.38, 5.89, 31.56], [-4.95, 5.64, 31.56], [-0.28, 7.27, 30.86], [-2.91, 8.49, 30.87], [-1.05, 5.3, 30.07], [-4.19, 8.37, 30.03], [0.97, 6.05, 29.31], [-4.11, 9.67, 29.21], [-1.45, 9.16, 28.55], [-1.6, 6.55, 28.36], [-3.62, 5.78, 27.67], [-1.61, 7.93, 27.61], [-0.37, 8.17, 26.73], [-2.97, 7.83, 26.93]], "largest_force_eV_per_A": 0.056}, "run_times": ["structure search with the learned potential PET-MAD and D3 (276 atoms): 922 s on 16 vCPUs (AMD EPYC).", "r²SCAN+rVV10 potentials and edges of a bulk crystal in our DFT code, 2 runs (2 to 12 atoms): 5 to 9 s each on 16 vCPUs (AMD EPYC).", "HSE06 band edges of a bulk crystal in our DFT code, 2 runs (2 to 12 atoms): 5 to 14 s each on 16 vCPUs (AMD EPYC).", "r²SCAN+rVV10 relaxation of a slab in our DFT code, 3 runs (84 to 276 atoms): 88 to 2,532 s each on 16 vCPUs (AMD EPYC).", "r²SCAN+rVV10 single point of a slab in our DFT code, 3 runs (84 to 276 atoms): 107 to 569 s each on 16 vCPUs (AMD EPYC)."]}